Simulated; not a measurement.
{"material": "P6₃mc CdS(11-20) on P-3m1 SrMg₂N₂(10-11)", "family": "junctions of semiconductors and insulators", "design": {"substrate": "SrMg2N2", "film": "CdS", "fit": 1}, "method": "One abrupt interface between two stoichiometric slabs in vacuum, at 0 K, with the film strained to the substrate. Indices are on the axes of each space group's standard setting. Each crystal was relaxed beforehand in r²SCAN+rVV10 in VASP. The learned potential PET-MAD ranked its faces and endings, and with D3 chose the arrangement, and but for magnetic metals and some other magnets set the film's thinning and inner displacements and each slab's far face, which DFT holds as they are. r²SCAN+rVV10 in our DFT code (PAW, 480 eV, dipole correction) relaxed up to 6 Å on each side of the interface, and the same atoms of each slab alone, for up to three pairs of endings. The values are those of the pair with the highest work of separation less the cost of its two cuts, which is the potential's less what the bare slabs gain in DFT. Band edges are those of the unstrained bulk crystals in HSE06, plus any spin–orbit shift from r²SCAN in VASP, lined up by the atoms' potentials in each slab's middle, and followed to the interface along any field there.", "check_against_measurements": {"summary": "The valence offsets were compared with published measurements on 103 pairs, whatever face was measured, and the conduction offsets on 40, many of them derived from measured gaps. They were 0.91 and 0.93 eV off (root mean square). Half of the valence offsets were within 0.38 eV, but 19 missed by over 1 eV, and the worst by 3.9 eV. Sorted afterwards, those with a face that is said to be made neutral by a partly filled plane, or with a warning of a field, did no better than predicting no change, and those with a gap of over 6 eV were about 1.2 eV off. The work and the dipole are unchecked. About a fifth of the library was added after this comparison: most of its magnets, ordered alloys and semimetals, every crystal of over 24 atoms, and those with Pr, Nd or a noble gas.", "properties": {"valence offset": {"bar": "missed, with a mean error in a change of 0.92 eV, against a bar of 0.35 and 1.76 for predicting no change", "least_change_taken_as_resolved": "0.95 eV"}, "conduction offset": {"bar": "missed, with a mean error in a change of 0.70 eV, against a bar of 0.35 and 1.42 for predicting no change", "least_change_taken_as_resolved": "0.95 eV"}}}, "warnings": ["Nothing tests how far the two crystals would react in time, or whether this interface could be grown. Other faces, endings or oxygen contents can give very different values."], "caution": "Some of these results are doubtful; see the notes after them.", "substrate": {"formula": "SrMg2N2", "space_group": "P-3m1", "lattice_lengths_A": [3.603, 3.603, 6.334], "face": "(10-11)", "cells_in_the_ending": 1, "outer_planes_before_relaxing": "Mg, SrN₂ at 0.8 Å, Mg at 1.7 Å, Mg at 2.8 Å", "on_the_relaxed_bare_face": "each element's outermost atom lies at a depth of 0.0 Å for Mg, 0.5 Å for Sr and 0.5 Å for N", "hse06_gap_eV": 2.95, "r2scan_rvv10_gap_without_spin_orbit_coupling_eV": 2.42, "spin_orbit_coupling_included": true, "bare_ionisation_energy_eV": 3.59, "bare_electron_affinity_eV": 0.64}, "film": {"formula": "CdS", "space_group": "P6_3mc", "lattice_lengths_A": [4.149, 4.149, 6.761], "face": "(11-20)", "cells_in_the_ending": 1, "outer_planes_before_relaxing": "Cd₂S₂, Cd₂S₂ at 2.1 Å", "on_the_relaxed_bare_face": "each element's outermost atom lies at a depth of 0.0 Å for S and 0.6 Å for Cd", "note": "The lattice lengths are the unstrained crystal's, and the bare levels the strained film's.", "hse06_gap_eV": 2.19, "r2scan_rvv10_gap_without_spin_orbit_coupling_eV": 1.59, "spin_orbit_coupling_included": true, "bare_ionisation_energy_eV": 6.71, "bare_electron_affinity_eV": 4.51}, "fit": "2 cells of CdS(11-20) on 4 of SrMg₂N₂(10-11), with [1-100] along [1-210], in 101.7 Å² and 212 atoms; the film is strained by +4.4% and +0.3% in the plane and −2.3% along its normal", "values": {"valence_offset_eV": -1.54, "conduction_offset_eV": -2.29, "work_of_separation_J_per_m2": 0.65, "shortest_distance_across_A": 2.2, "interface_dipole_eV": 1.58, "alignment": "staggered (type II), with the lower conduction edge in CdS and the higher valence edge in SrMg₂N₂"}, "standard_errors": {"valence_offset_eV": 0.2, "conduction_offset_eV": 0.2, "interface_dipole_eV": 0.2}, "definitions": {"valence_offset_eV": "The film's valence edge less the substrate's.", "conduction_offset_eV": "The film's conduction edge less the substrate's.", "work_of_separation_J_per_m2": "The energy to part the interface into two relaxed slabs, with the film still strained.", "shortest_distance_across_A": "The shortest distance between an atom of the substrate and one of the film.", "interface_dipole_eV": "How far joining raises the film's levels against the substrate's, from where a common vacuum level puts them.", "standard_errors": "Rough allowances for tied endings, a field in a slab, charge in r²SCAN's bands or a semimetal's gap on the k-mesh. They aren't statistical, and leave out the method's own error."}, "search": ["the learned potential PET-MAD, with D3's dispersion, relaxed 32 placings, and has a work of separation of 0.78 J/m² for this one", "SrMg₂N₂ ends, before relaxing and in one cell of its face, in Mg, SrN₂ at 0.8 Å, Mg at 1.7 Å, Mg at 2.8 Å", "CdS ends, before relaxing and in one cell of its face, in Cd₂S₂, Cd₂S₂ at 2.1 Å"], "other_endings": [], "bonding": "shortest distance across 2.20 Å (Cd–N, the film's atom first); contacts within 1.17 times their covalent radii and 0.7 Å of both atoms' shortest: Cd–N 2.0 per nm² at 2.20–2.33 Å, S–Mg 2.9 per nm² at 2.47–2.73 Å, Cd–Mg 2.0 per nm² at 2.85–2.92 Å, S–Sr 2.0 per nm² at 2.99–3.02 Å, Cd–Sr 1.0 per nm² at 3.76 Å", "structure": {"cell_A": [[-7.205, 0.0, 0.0], [0.0, -14.121, 0.0], [0.0, 0.0, 50.4]], "symbols": "Mg N Sr N Mg Mg N Sr N Mg Mg N Sr N Mg Mg N Sr N Mg Mg N Sr N Mg Mg N Sr N Mg Mg N Sr N Mg Mg N Sr N Mg Mg N Sr N Mg Mg N Sr N Mg Mg N Sr N Mg Mg N Sr N Mg Mg N Sr N Mg Mg N Sr N Mg Mg N Sr N Mg Mg N Sr N Mg Mg N Sr N Mg Mg N Sr N Mg Mg N Sr N Mg Mg N Sr N Mg Mg N Sr N Mg Mg N Sr N Mg Mg N Sr N Mg Mg N Sr N Mg Mg N Sr N Mg Mg N Sr N Mg Mg N Sr N Mg Mg N Sr N Mg Cd Cd S S Cd Cd S S Cd Cd S S Cd Cd S S Cd Cd S S Cd Cd S S Cd Cd S S Cd Cd S S Cd Cd S S Cd Cd S S Cd Cd S S Cd Cd S S Cd Cd S S Cd Cd S S Cd Cd S S Cd Cd S S Cd Cd S S Cd Cd S S", "substrate_atoms": 140, "positions_from_the_learned_potential_A": [[-5.41, -4.28, 6.87], [-3.6, -3.34, 7.38], [-5.4, -1.14, 7.33], [-5.41, -6.25, 7.78], [-3.61, -5.32, 8.46], [-3.6, -2.84, 9.46], [-5.4, -1.89, 10.15], [-5.4, -6.93, 10.34], [-3.6, -4.83, 10.52], [-5.4, -3.88, 11.16], [-5.4, -1.47, 12.29], [-3.6, -0.51, 12.98], [-3.6, -5.51, 13.12], [-5.4, -3.46, 13.27], [-3.6, -2.5, 13.96], [-3.6, -0.09, 15.09], [-3.6, -6.19, 15.78], [-5.4, -4.14, 15.92], [-3.6, -2.08, 16.07], [-5.4, -1.12, 16.75], [-3.6, -5.78, 17.89], [-5.4, -4.81, 18.57], [-3.6, -2.76, 18.72], [-5.4, -0.7, 18.87], [-5.4, -6.8, 19.55], [-5.39, -4.4, 20.71], [-3.58, -3.43, 21.27], [-5.4, -1.34, 21.52], [-5.4, -6.37, 21.68], [-3.58, -5.48, 22.39], [-3.55, -2.97, 23.29], [-5.33, -2.03, 23.97], [-5.34, -7.16, 24.64], [-3.57, -4.92, 24.38], [-5.26, -3.9, 24.93], [-1.8, -4.28, 6.87], [-0.0, -3.34, 7.38], [-1.8, -1.14, 7.33], [-1.8, -6.25, 7.78], [-0.0, -5.32, 8.46], [-0.0, -2.84, 9.46], [-1.8, -1.89, 10.15], [-1.8, -6.93, 10.34], [-0.0, -4.83, 10.52], [-1.8, -3.88, 11.16], [-1.8, -1.47, 12.29], [-7.21, -0.51, 12.98], [-7.21, -5.51, 13.12], [-1.8, -3.46, 13.27], [-7.21, -2.5, 13.96], [-0.0, -0.09, 15.09], [-7.21, -6.19, 15.78], [-1.8, -4.14, 15.92], [-0.0, -2.08, 16.07], [-1.8, -1.12, 16.75], [-0.0, -5.78, 17.89], [-1.8, -4.81, 18.57], [-7.21, -2.76, 18.72], [-1.8, -0.7, 18.87], [-1.8, -6.8, 19.55], [-1.78, -4.41, 20.7], [-7.2, -3.46, 21.39], [-1.79, -1.35, 21.5], [-1.77, -6.38, 21.7], [-7.18, -5.43, 22.44], [-7.2, -2.9, 23.46], [-1.81, -1.98, 24.05], [-1.76, -7.23, 24.62], [-7.15, -4.83, 24.66], [-1.89, -3.91, 25.07], [-3.61, -11.35, 6.87], [-1.8, -10.4, 7.38], [-3.6, -8.21, 7.33], [-3.6, -13.31, 7.78], [-1.8, -12.38, 8.46], [-1.8, -9.9, 9.46], [-3.6, -8.95, 10.15], [-3.6, -13.99, 10.34], [-1.8, -11.89, 10.52], [-3.6, -10.94, 11.16], [-3.6, -8.53, 12.29], [-1.8, -7.57, 12.98], [-1.8, -12.58, 13.12], [-3.6, -10.52, 13.27], [-1.8, -9.56, 13.96], [-1.8, -7.15, 15.09], [-1.8, -13.25, 15.78], [-3.6, -11.2, 15.92], [-1.8, -9.14, 16.07], [-3.6, -8.18, 16.75], [-1.8, -12.84, 17.89], [-3.6, -11.87, 18.57], [-1.8, -9.82, 18.72], [-3.6, -7.76, 18.87], [-3.6, -13.86, 19.55], [-3.62, -11.45, 20.67], [-1.83, -10.48, 21.25], [-3.62, -8.4, 21.54], [-3.64, -13.44, 21.64], [-1.86, -12.55, 22.34], [-1.85, -10.07, 23.27], [-3.59, -9.08, 24.08], [-3.67, -0.24, 24.74], [-1.83, -12.01, 24.29], [-3.43, -10.97, 25.15], [-0.0, -11.35, 6.87], [-5.41, -10.4, 7.38], [-7.2, -8.21, 7.33], [-0.0, -13.31, 7.78], [-5.41, -12.38, 8.46], [-5.4, -9.9, 9.46], [-0.0, -8.95, 10.15], [-0.0, -13.99, 10.34], [-5.4, -11.89, 10.52], [-0.0, -10.94, 11.16], [-0.0, -8.53, 12.29], [-5.4, -7.57, 12.98], [-5.4, -12.58, 13.12], [-0.0, -10.52, 13.27], [-5.4, -9.56, 13.96], [-5.4, -7.15, 15.09], [-5.4, -13.25, 15.78], [-7.21, -11.2, 15.92], [-5.4, -9.14, 16.07], [-7.21, -8.18, 16.75], [-5.4, -12.84, 17.89], [-7.21, -11.87, 18.57], [-5.4, -9.82, 18.72], [-0.0, -7.76, 18.87], [-7.21, -13.86, 19.55], [-0.02, -11.45, 20.71], [-5.41, -10.55, 21.42], [-7.19, -8.38, 21.54], [-7.2, -13.44, 21.69], [-5.39, -12.51, 22.34], [-5.42, -10.02, 23.52], [-0.06, -9.09, 23.99], [-0.11, -14.1, 24.48], [-5.44, -11.85, 24.83], [-0.24, -10.9, 25.08], [-1.46, -1.64, 42.92], [-7.07, -12.24, 42.93], [-1.93, -11.04, 43.53], [-6.6, -0.45, 43.53], [-5.43, -1.32, 41.48], [-3.1, -11.9, 41.48], [-5.48, -10.98, 41.4], [-3.05, -0.39, 41.4], [-1.84, -1.32, 39.34], [-6.69, -11.91, 39.34], [-1.86, -10.96, 39.41], [-6.67, -0.37, 39.41], [-5.47, -1.29, 37.36], [-3.08, -11.88, 37.36], [-5.45, -10.94, 37.36], [-3.08, -0.34, 37.36], [-1.86, -1.29, 35.34], [-6.68, -11.88, 35.34], [-1.84, -10.94, 35.34], [-6.69, -0.34, 35.34], [-5.47, -1.29, 33.31], [-3.08, -11.88, 33.31], [-5.45, -10.94, 33.31], [-3.08, -0.34, 33.31], [-1.79, -1.3, 31.39], [-6.57, -11.95, 31.27], [-1.72, -10.94, 31.34], [-6.6, -0.4, 31.19], [-5.22, -1.49, 29.31], [-2.89, -11.88, 29.33], [-5.32, -10.99, 29.21], [-2.95, -0.33, 29.26], [-1.19, -1.45, 27.9], [-5.71, -12.11, 27.02], [-1.77, -10.99, 27.23], [-6.25, -0.49, 27.2], [-1.46, -8.7, 42.92], [-7.07, -5.18, 42.93], [-1.93, -3.98, 43.53], [-6.6, -7.51, 43.53], [-5.43, -8.38, 41.48], [-3.1, -4.84, 41.48], [-5.48, -3.92, 41.4], [-3.05, -7.45, 41.4], [-1.84, -8.38, 39.34], [-6.69, -4.85, 39.34], [-1.86, -3.9, 39.41], [-6.67, -7.43, 39.41], [-5.47, -8.35, 37.36], [-3.08, -4.82, 37.36], [-5.45, -3.87, 37.36], [-3.08, -7.4, 37.36], [-1.86, -8.35, 35.34], [-6.68, -4.82, 35.34], [-1.84, -3.87, 35.34], [-6.69, -7.4, 35.34], [-5.47, -8.35, 33.31], [-3.08, -4.82, 33.31], [-5.45, -3.87, 33.31], [-3.08, -7.4, 33.31], [-1.8, -8.37, 31.41], [-6.66, -4.81, 31.26], [-1.83, -3.87, 31.31], [-6.66, -7.41, 31.26], [-5.43, -8.4, 29.27], [-3.19, -4.85, 29.41], [-5.56, -4.01, 29.07], [-3.11, -7.41, 29.35], [-1.54, -8.72, 27.99], [-7.02, -4.98, 27.03], [-1.96, -3.74, 27.51], [-6.73, -7.49, 27.27]], "relaxed_positions_A": [[-5.41, -4.28, 6.87], [-3.6, -3.34, 7.38], [-5.4, -1.14, 7.33], [-5.41, -6.25, 7.78], [-3.61, -5.32, 8.46], [-3.6, -2.84, 9.46], [-5.4, -1.89, 10.15], [-5.4, -6.93, 10.34], [-3.6, -4.83, 10.52], [-5.4, -3.88, 11.16], [-5.4, -1.47, 12.29], [-3.6, -0.51, 12.98], [-3.6, -5.51, 13.12], [-5.4, -3.46, 13.27], [-3.6, -2.5, 13.96], [-3.6, -0.09, 15.09], [-3.6, -6.19, 15.78], [-5.4, -4.14, 15.92], [-3.6, -2.08, 16.07], [-5.4, -1.12, 16.75], [-3.6, -5.78, 17.89], [-5.4, -4.81, 18.57], [-3.6, -2.76, 18.72], [-5.4, -0.7, 18.87], [-5.4, -6.8, 19.55], [-5.39, -4.4, 20.7], [-3.57, -3.43, 21.29], [-5.4, -1.36, 21.52], [-5.4, -6.38, 21.7], [-3.59, -5.46, 22.39], [-3.55, -2.96, 23.3], [-5.34, -2.02, 23.98], [-5.34, -7.16, 24.63], [-3.57, -4.92, 24.39], [-5.25, -3.89, 24.94], [-1.8, -4.28, 6.87], [-0.0, -3.34, 7.38], [-1.8, -1.14, 7.33], [-1.8, -6.25, 7.78], [-0.0, -5.32, 8.46], [-0.0, -2.84, 9.46], [-1.8, -1.89, 10.15], [-1.8, -6.93, 10.34], [-0.0, -4.83, 10.52], [-1.8, -3.88, 11.16], [-1.8, -1.47, 12.29], [-7.21, -0.51, 12.98], [-7.21, -5.51, 13.12], [-1.8, -3.46, 13.27], [-7.21, -2.5, 13.96], [0.0, -0.09, 15.09], [-7.21, -6.19, 15.78], [-1.8, -4.14, 15.92], [0.0, -2.08, 16.07], [-1.8, -1.12, 16.75], [0.0, -5.78, 17.89], [-1.8, -4.81, 18.57], [-7.21, -2.76, 18.72], [-1.8, -0.7, 18.87], [-1.8, -6.8, 19.55], [-1.78, -4.4, 20.7], [-7.2, -3.46, 21.41], [-1.79, -1.34, 21.5], [-1.77, -6.39, 21.72], [-7.17, -5.43, 22.41], [-7.19, -2.91, 23.47], [-1.8, -1.97, 24.1], [-1.77, -7.19, 24.54], [-7.15, -4.82, 24.68], [-1.9, -3.91, 25.09], [-3.61, -11.35, 6.87], [-1.8, -10.4, 7.38], [-3.6, -8.21, 7.33], [-3.6, -13.31, 7.78], [-1.8, -12.38, 8.46], [-1.8, -9.9, 9.46], [-3.6, -8.95, 10.15], [-3.6, -13.99, 10.34], [-1.8, -11.89, 10.52], [-3.6, -10.94, 11.16], [-3.6, -8.53, 12.29], [-1.8, -7.57, 12.98], [-1.8, -12.58, 13.12], [-3.6, -10.52, 13.27], [-1.8, -9.56, 13.96], [-1.8, -7.15, 15.09], [-1.8, -13.25, 15.78], [-3.6, -11.2, 15.92], [-1.8, -9.14, 16.07], [-3.6, -8.18, 16.75], [-1.8, -12.84, 17.89], [-3.6, -11.87, 18.57], [-1.8, -9.82, 18.72], [-3.6, -7.76, 18.87], [-3.6, -13.86, 19.55], [-3.6, -11.44, 20.67], [-1.83, -10.49, 21.26], [-3.63, -8.4, 21.53], [-3.63, -13.46, 21.67], [-1.85, -12.54, 22.34], [-1.85, -10.05, 23.27], [-3.59, -9.07, 24.08], [-3.66, -0.16, 24.65], [-1.84, -12.0, 24.31], [-3.43, -10.94, 25.16], [-0.0, -11.35, 6.87], [-5.41, -10.4, 7.38], [-7.2, -8.21, 7.33], [-0.0, -13.31, 7.78], [-5.41, -12.38, 8.46], [-5.4, -9.9, 9.46], [-0.0, -8.95, 10.15], [-0.0, -13.99, 10.34], [-5.4, -11.89, 10.52], [-0.0, -10.94, 11.16], [0.0, -8.53, 12.29], [-5.4, -7.57, 12.98], [-5.4, -12.58, 13.12], [0.0, -10.52, 13.27], [-5.4, -9.56, 13.96], [-5.4, -7.15, 15.09], [-5.4, -13.25, 15.78], [-7.21, -11.2, 15.92], [-5.4, -9.14, 16.07], [-7.21, -8.18, 16.75], [-5.4, -12.84, 17.89], [-7.21, -11.87, 18.57], [-5.4, -9.82, 18.72], [0.0, -7.76, 18.87], [-7.21, -13.86, 19.55], [-0.03, -11.44, 20.69], [-5.4, -10.55, 21.42], [-7.19, -8.39, 21.53], [-7.21, -13.45, 21.7], [-5.4, -12.52, 22.28], [-5.42, -10.03, 23.51], [-0.06, -9.09, 23.99], [-0.09, -14.1, 24.48], [-5.44, -11.83, 24.88], [-0.24, -10.89, 25.06], [-1.46, -1.71, 42.96], [-7.06, -12.31, 42.96], [-1.92, -11.11, 43.56], [-6.6, -0.52, 43.56], [-5.42, -1.39, 41.52], [-3.1, -11.97, 41.51], [-5.48, -11.05, 41.44], [-3.05, -0.46, 41.44], [-1.84, -1.39, 39.38], [-6.69, -11.98, 39.38], [-1.85, -11.03, 39.44], [-6.67, -0.44, 39.45], [-5.46, -1.36, 37.4], [-3.07, -11.95, 37.4], [-5.44, -11.01, 37.4], [-3.08, -0.41, 37.4], [-1.86, -1.36, 35.37], [-6.68, -11.95, 35.37], [-1.84, -11.01, 35.37], [-6.68, -0.41, 35.37], [-5.46, -1.36, 33.34], [-3.07, -11.95, 33.35], [-5.44, -11.01, 33.34], [-3.08, -0.41, 33.35], [-1.8, -1.34, 31.36], [-6.58, -12.0, 31.26], [-1.73, -10.99, 31.39], [-6.6, -0.45, 31.27], [-5.28, -1.49, 29.31], [-2.89, -11.91, 29.34], [-5.3, -11.01, 29.27], [-2.97, -0.36, 29.28], [-1.3, -1.44, 27.72], [-5.76, -12.06, 27.04], [-1.73, -11.02, 27.29], [-6.31, -0.45, 27.26], [-1.46, -8.78, 42.96], [-7.06, -5.25, 42.96], [-1.92, -4.05, 43.56], [-6.6, -7.58, 43.56], [-5.42, -8.45, 41.52], [-3.1, -4.91, 41.51], [-5.48, -3.99, 41.44], [-3.05, -7.52, 41.44], [-1.84, -8.45, 39.38], [-6.69, -4.92, 39.38], [-1.85, -3.97, 39.44], [-6.67, -7.5, 39.45], [-5.46, -8.42, 37.4], [-3.07, -4.89, 37.4], [-5.44, -3.95, 37.4], [-3.08, -7.47, 37.4], [-1.86, -8.42, 35.37], [-6.68, -4.89, 35.37], [-1.84, -3.95, 35.37], [-6.68, -7.47, 35.37], [-5.46, -8.42, 33.34], [-3.07, -4.89, 33.35], [-5.44, -3.95, 33.34], [-3.08, -7.47, 33.35], [-1.8, -8.42, 31.4], [-6.67, -4.85, 31.26], [-1.84, -3.91, 31.37], [-6.66, -7.45, 31.32], [-5.42, -8.43, 29.3], [-3.21, -4.87, 29.44], [-5.57, -4.02, 29.11], [-3.09, -7.43, 29.4], [-1.52, -8.72, 27.98], [-7.0, -5.0, 27.0], [-1.95, -3.8, 27.56], [-6.68, -7.5, 27.32]], "largest_force_eV_per_A": 0.035}, "notes_on_the_results": {"warnings": ["In r²SCAN's narrower gaps the two crystals' bands overlap, so charge that passes between them may make the offsets too small."]}, "run_times": ["structure search with the learned potential PET-MAD and D3 (212 atoms): 398 s on 16 vCPUs (AMD EPYC).", "r²SCAN+rVV10 potentials and edges of a bulk crystal in our DFT code, 2 runs (4 to 5 atoms): 5 to 6 s each on 16 vCPUs (AMD EPYC, Intel Xeon).", "HSE06 band edges of a bulk crystal in our DFT code, 2 runs (4 to 5 atoms): 9 to 23 s each on 16 vCPUs (Intel Xeon).", "r²SCAN+rVV10 relaxation of a slab in our DFT code, 3 runs (72 to 212 atoms): 62 to 929 s each on 16 vCPUs (Intel Xeon).", "r²SCAN+rVV10 single point of a slab in our DFT code, 3 runs (72 to 212 atoms): 78 to 1,185 s each on 16 vCPUs (Intel Xeon)."]}